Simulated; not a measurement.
{"subject": "Segregation of O to the (10-12)[1-210] symmetric tilt boundary of Ti (hcp)", "series": ["Guests at the (10-12)[1-210] symmetric tilt boundary of Ti (hcp), in which the guest changes", "O at the grain boundaries of Ti (hcp), in which the boundary changes", "O at the (10-12)[1-210] symmetric tilt boundary of hcp metals, in which the host changes"], "method": "Plane-wave PAW r²SCAN, at a cutoff of 540 eV, with no spin–orbit coupling, zero-point energy or entropy. The periodic cell has 128 sites and one guest for every 0.81 nm² of the boundary, 9.0 Å from its images. Its size is fixed, and its second boundary, whose atoms are held, is 13.7 Å away. The learned potential PET-MAD proposed forms at the boundary from 56 starts. r²SCAN relaxed 8 of those forms, mostly the likeliest to be lowest. The perfect crystal, in a cell of 96 sites, was searched likewise. The starts had the guest both on sites and in holes, and an atom that it replaces goes to the perfect crystal. A guest beside a vacancy wasn't tried, and a large one may lie lower there. Relaxations ran to 0.015 eV/Å, looser than the program's default, on 4 k-points with a Gaussian smearing of 0.25 eV. Each energy is a single point on 24 k-points, at a smearing of 0.15 eV, with a search for lower electronic states, extrapolated to no smearing. In those the program solves a few k-points and interpolates to the rest, which isn't its default, and the search's trials take a coarser mesh. The other cells' meshes are about as dense. The other methods are such single points on r²SCAN's lowest structures, scaled to their own volume of Ti: PBEsol (510 eV, lengths × 0.9884) and RPBE (510 eV, lengths × 1.0113). Neighbours are an element's atoms up to 1.25 times as far as its nearest. A Bader charge is left out where the program warned that the basins are ill-defined. A segregation energy is a form's energy less that of the guest's lowest form in the perfect crystal, so a negative one means that the boundary binds it. Whether the guest would dissolve or precipitate isn't tested.", "known_errors": "In our tests on 14 cases in metals, twice the area moved the lowest segregation energy by 0.04 eV on average (6% of the mean size, and at most 0.20 eV), and the change in the work of separation by 0.05 eV on average (5% of the mean size, and at most 0.39 eV). Harder searches on other potentials found a form over 0.05 eV lower, in the bulk or at the boundary, in none of 40 random cases, and on the faces in 1 of 40.", "lab_check": "This sort missed its lab check, of segregation energies in metals. Differences between guests' enthalpies in one metal were off by 0.43 eV, or 139% of their measured size. The median of three of our higher-energy boundaries stood for a polycrystal. Ours is the lowest site's energy at 0 K, while a measurement is made hot, and averages over many sites.", "clean_boundary": {"method": "r²SCAN", "crystal": "hcp", "disorientation_deg": 84.76, "energy_J_m2": 0.379, "excess_volume_A": -0.05, "work_of_separation_J_m2": 3.67, "roomiest_hole_radius_A": 2.04, "roomiest_hole_radius_in_the_bulk_A": 2.05, "repeat_in_coincidence_cells": 1, "found_by": "A search of 16,466 trials on interatomic potentials, ranked by the learned PET-MAD, varied the grains' slide, the boundary's number of atoms and its repeat, at the crystal's composition. r²SCAN relaxed the lowest candidates, and this is the lowest of those that ended soundly, or the simplest that ties with it."}, "doubts": ["Some of these results are doubtful; see the notes after them."], "in_the_perfect_crystal": [{"form": "interstitial", "r²SCAN": {"nearest_site_of_the_clean_cell_A": 2.05, "guest_to_neighbours_A": {"Ti": [2.07, 2.07, 2.07, 2.07, 2.07, 2.07]}, "guest_Voronoi_volume_A3": 8.9, "largest_move_of_the_host_A": 0.04}}], "at_the_boundary": [{"form": "interstitial, on the plane", "such_places_per_nm2": 4.95, "r²SCAN": {"nearest_site_of_the_clean_cell_A": 2.0, "guest_to_neighbours_A": {"Ti": [2.05, 2.07, 2.07, 2.07, 2.07, 2.07]}, "guest_Voronoi_volume_A3": 8.8, "largest_move_of_the_host_A": 0.09, "segregation_energy_eV": -0.1}}, {"form": "interstitial, 3.4 Å from the plane", "such_places_per_nm2": 9.9, "r²SCAN": {"nearest_site_of_the_clean_cell_A": 2.02, "guest_to_neighbours_A": {"Ti": [2.05, 2.06, 2.07, 2.07, 2.07, 2.07]}, "guest_Voronoi_volume_A3": 8.8, "largest_move_of_the_host_A": 0.08, "segregation_energy_eV": -0.08}}, {"form": "interstitial, on the plane", "such_places_per_nm2": 4.95, "r²SCAN": {"nearest_site_of_the_clean_cell_A": 1.99, "guest_to_neighbours_A": {"Ti": [2.05, 2.05, 2.06, 2.06, 2.06, 2.06]}, "guest_Voronoi_volume_A3": 8.7, "largest_move_of_the_host_A": 0.09, "segregation_energy_eV": -0.08}}, {"form": "interstitial, 3.4 Å from the plane", "such_places_per_nm2": 9.9, "r²SCAN": {"nearest_site_of_the_clean_cell_A": 2.02, "guest_to_neighbours_A": {"Ti": [2.05, 2.06, 2.06, 2.07, 2.07, 2.07]}, "guest_Voronoi_volume_A3": 8.8, "largest_move_of_the_host_A": 0.08, "segregation_energy_eV": -0.05}}, {"form": "interstitial, 1.6 Å from the plane", "such_places_per_nm2": 9.9, "r²SCAN": {"nearest_site_of_the_clean_cell_A": 1.9, "guest_to_neighbours_A": {"Ti": [2.04, 2.05, 2.1, 2.1, 2.13, 2.13]}, "guest_Voronoi_volume_A3": 9.2, "largest_move_of_the_host_A": 0.18, "segregation_energy_eV": 0.13}}, {"form": "interstitial, 1.7 Å from the plane", "such_places_per_nm2": 9.9, "r²SCAN": {"nearest_site_of_the_clean_cell_A": 1.81, "guest_to_neighbours_A": {"Ti": [2.05, 2.06, 2.08, 2.08, 2.09, 2.09]}, "guest_Voronoi_volume_A3": 9.0, "largest_move_of_the_host_A": 0.39, "segregation_energy_eV": 0.17}}], "lowest_form": {"segregation_energy_eV": {"r²SCAN": -0.1, "PBEsol": -0.08, "RPBE": -0.09}, "agreement": "The methods agree on the sign. In r²SCAN, PBEsol and RPBE the boundary binds the guest. They span 0.02 eV, or 20% of the largest."}, "cohesion": {"method": "The cell is parted at the weakest cut that was found for the clean boundary (others may be as weak) by 13 Å of vacuum, with a dipole correction, and relaxed. The change in the work of separation is the guest's energy on the faces less that in its lowest form at the boundary (Rice and Wang's measure), so a positive one strengthens it and a negative one embrittles it. This is ideal brittle parting, with no plasticity, and it matters only as far as the guest gathers there. r²SCAN relaxed 3 of the potential's forms on the faces.", "lab_check": "This sort passed its lab check, of the sign of a guest's effect on cohesion in metals. Most of those measurements are loose, and the size of the change is unchecked.", "doubts": ["Some of these results are doubtful; see the notes after them."], "with_the_guest_in_its_lowest_form_on_or_just_under_either_face": {"form": "added, in the outermost plane of a face", "r²SCAN": {"guest_to_neighbours_A": {"Ti": [2.06, 2.06, 2.11, 2.11, 2.24]}, "largest_move_of_the_host_A": 0.11, "change_in_work_function_eV": -0.1, "segregation_energy_eV": -0.06}, "change_in_work_of_separation_eV_per_guest": {"r²SCAN": 0.04, "PBEsol": -0.07, "RPBE": -0.12}, "at_this_coverage": {"r²SCAN": {"J_m2": 0.01, "percent_of_the_clean_work": 0.2}}, "agreement": "In PBEsol and RPBE it lowers the work of separation of the boundary. In r²SCAN the value is within 0.05 eV of zero. They span 0.16 eV, or 133% of the largest."}, "with_the_guest_left_where_that_cut_finds_it": {"form": "added, 0.2 Å beneath the outermost plane of a face", "r²SCAN": {"guest_to_neighbours_A": {"Ti": [1.97, 2.0, 2.0, 2.04]}, "largest_move_of_the_host_A": 0.11, "change_in_work_function_eV": -0.02, "segregation_energy_eV": 0.37}, "change_in_work_of_separation_eV_per_guest": {"r²SCAN": 0.47, "PBEsol": 0.4, "RPBE": 0.2}, "at_this_coverage": {"r²SCAN": {"J_m2": 0.09, "percent_of_the_clean_work": 2.5}}, "agreement": "The methods agree on the sign. In r²SCAN, PBEsol and RPBE it raises the work of this parting, which isn't the easiest. They span 0.27 eV, or 57% of the largest."}, "notes_on_the_results": {"doubts": ["In r²SCAN, PBEsol and RPBE, on the faces, the cell without the guest is magnetic, which may be an artefact."]}}, "structure": {"about": "The lowest form at the boundary, relaxed in r²SCAN, in Å, from the guest outwards. The boundary is normal to z.", "cell": [[5.871, 6.883, 0.0], [-5.871, 6.883, 0.0], [0.0, 0.0, 27.309]], "atoms": "O 0.00 0.00 0.00; Ti 0.00 2.05 0.00; Ti 0.00 -2.07 0.00; Ti -1.46 0.07 -1.46; Ti -1.46 0.07 1.46; Ti 1.46 0.07 -1.46; Ti 1.46 0.07 1.46; Ti 2.98 2.03 0.00; Ti -2.98 2.03 0.00; Ti 0.00 -1.55 3.26; Ti 0.00 -1.55 -3.26; Ti -2.99 -2.04 0.00; Ti 2.99 -2.04 0.00; Ti 0.00 1.26 -3.61; Ti 0.00 1.26 3.61; Ti 1.50 3.17 2.02; Ti 1.50 3.17 -2.02; Ti -1.50 3.17 2.02; Ti -1.50 3.17 -2.02; Ti 1.44 -3.65 -2.02; Ti -1.44 -3.65 -2.02; Ti 1.44 -3.65 2.02; Ti -1.44 -3.65 2.02; Ti -4.40 0.08 -1.43; Ti 4.40 0.08 1.43; Ti 4.40 0.08 -1.43; Ti -4.40 0.08 1.43; Ti 2.95 -1.58 3.21; Ti 2.95 -1.58 -3.21; Ti -2.95 -1.58 3.21; Ti -2.95 -1.58 -3.21; Ti -2.93 1.24 -3.64; Ti 2.94 1.24 -3.64; Ti -2.94 1.24 3.64; Ti 2.94 1.24 3.64; Ti 0.00 -4.88 0.00; Ti 0.00 4.89 0.00; Ti -1.49 -0.58 -5.43; Ti 1.49 -0.58 -5.43; Ti 1.49 -0.58 5.43; Ti -1.49 -0.58 5.43; Ti -1.47 3.41 -4.85; Ti -1.47 3.41 4.85; Ti 1.47 3.41 -4.85; Ti 1.47 3.41 4.85; Ti -1.47 -3.49 -4.84; Ti 1.47 -3.49 -4.84; Ti 1.47 -3.49 4.84; Ti -1.47 -3.49 4.84; Ti 0.00 5.28 3.16; Ti 0.00 5.28 -3.16; Ti 0.00 -5.65 -3.63; Ti 0.00 -5.65 3.63; Ti 0.00 1.58 6.58; Ti 0.00 1.58 -6.58; Ti 4.42 -0.57 5.41; Ti 4.42 -0.57 -5.41; Ti -4.42 -0.57 -5.41; Ti -4.42 -0.57 5.41; Ti 2.94 1.58 -6.58; Ti 2.94 1.58 6.58; Ti -2.94 1.58 6.58; Ti -2.94 1.58 -6.58; Ti 0.00 -2.47 -7.08; Ti 0.00 -2.47 7.08; Ti -2.93 -2.48 -7.10; Ti 2.93 -2.48 -7.10; Ti 2.93 -2.48 7.10; Ti -2.93 -2.48 7.10; Ti 0.00 4.39 -7.10; Ti 0.00 4.39 7.10; Ti -1.47 -0.32 -8.26; Ti -1.47 -0.32 8.26; Ti 1.47 -0.32 -8.26; Ti 1.47 -0.32 8.26; Ti 0.00 -5.30 6.58; Ti 0.00 -5.30 -6.58; Ti -1.47 2.58 8.83; Ti 1.46 2.58 8.83; Ti -1.47 2.58 -8.83; Ti 1.46 2.58 -8.83; Ti -4.40 -0.32 -8.25; Ti -4.40 -0.32 8.25; Ti 4.40 -0.32 -8.25; Ti 4.40 -0.32 8.25; Ti 1.47 -4.30 -8.83; Ti 1.47 -4.30 8.83; Ti -1.47 -4.30 -8.83; Ti -1.47 -4.30 8.83; Ti 0.00 -2.14 10.04; Ti 0.00 -2.14 -10.04; Ti 0.00 0.67 -10.48; Ti 0.00 0.67 10.48; Ti 2.94 -2.14 10.04; Ti 2.94 -2.14 -10.04; Ti -2.94 -2.14 10.04; Ti -2.94 -2.14 -10.04; Ti -2.94 0.67 -10.48; Ti 2.94 0.67 -10.48; Ti 2.94 0.67 10.48; Ti -2.94 0.67 10.48; Ti 0.00 4.74 10.04; Ti 0.00 4.74 -10.04; Ti -1.47 2.78 11.64; Ti 1.47 2.78 11.64; Ti -1.47 2.78 -11.64; Ti 1.47 2.78 -11.64; Ti 0.00 -6.21 -10.47; Ti 0.00 -6.21 10.47; Ti 1.47 -0.97 12.25; Ti 1.47 -0.97 -12.25; Ti -1.47 -0.97 12.25; Ti -1.47 -0.97 -12.25; Ti -1.47 -4.11 11.64; Ti 1.47 -4.11 11.64; Ti 1.47 -4.11 -11.64; Ti -1.47 -4.11 -11.64; Ti 4.40 -0.97 12.25; Ti 4.40 -0.97 -12.25; Ti -4.40 -0.97 12.25; Ti -4.40 -0.97 -12.25; Ti 0.00 1.13 13.65; Ti 0.00 -2.93 13.65; Ti 2.94 1.13 13.65; Ti -2.94 1.13 13.65; Ti 0.00 3.96 13.65; Ti 2.94 -2.93 13.65; Ti -2.94 -2.93 13.65; Ti 0.00 -5.75 13.65"}, "notes_on_the_results": {"doubts": ["In r²SCAN, at the boundary, the cell without the guest is magnetic, which may be an artefact."]}, "run_times": ["relaxations with the learned potential PET-MAD, which propose the guest's sites, 3 runs (96 to 128 atoms): 45 to 200 s each on 16 vCPUs (AMD EPYC, Intel Xeon).", "r²SCAN relaxation, 13 runs (96 to 129 atoms): 126 to 444 s each on 8 vCPUs (AMD EPYC).", "r²SCAN single point, with a search for lower electronic states, in the DFT code (96 atoms): 462 s on 16 vCPUs (AMD EPYC).", "r²SCAN single point, with a search for lower electronic states, in the DFT code, 3 runs (97 to 129 atoms): 36 to 129 s each on one H100.", "PBEsol stresses of the perfect crystal, for its lattice, in the DFT code (2 atoms): 13 s on 16 vCPUs (AMD EPYC).", "PBEsol single point, with a search for lower electronic states, in the DFT code, 2 runs (96 to 97 atoms): 421 to 574 s each on 8 vCPUs (AMD EPYC).", "RPBE stresses of the perfect crystal, for its lattice, in the DFT code (2 atoms): 15 s on 16 vCPUs (AMD EPYC).", "RPBE single point, with a search for lower electronic states, in the DFT code, 2 runs (96 to 97 atoms): 483 to 550 s each on 8 vCPUs (AMD EPYC).", "r²SCAN single point, with a search for lower electronic states, in the DFT code, 8 runs (128 to 129 atoms): 86 to 233 s each on one H200.", "PBEsol single point, with a search for lower electronic states, in the DFT code, 4 runs (128 to 129 atoms): 33 to 162 s each on one H200.", "RPBE single point, with a search for lower electronic states, in the DFT code, 2 runs (129 atoms): 47 s each on one H100.", "RPBE single point, with a search for lower electronic states, in the DFT code, 3 runs (128 to 129 atoms): 38 to 42 s each on one H200.", "r²SCAN relaxation, 5 runs (128 to 129 atoms): 56 to 94 s each on one H200.", "PBEsol single point, with a search for lower electronic states, in the DFT code (128 atoms): 46 s on one H100."]}